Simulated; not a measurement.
{"formula": "CoPTe", "space_group": "Pca2_1", "property": "orbital make-up of the electronic states", "method": {"name": "r²SCAN, with Löwdin's projections of the states", "program": "our DFT code", "known_error": "In our tests on 61 crystals, our DFT code and VASP agreed within 0.05 eV on a centre and 1 point on a share nine times in ten, but another choice of orbitals often changes a share by 10 to 60% of itself, and typically moves a centre by 0.1 eV, or by 0.3 for an early metal's d and 0.7 for a metal's p."}, "notes": ["Our DFT code projects the states on free atoms' orbitals, made orthogonal by Löwdin's method, and our own script averages over energy, so counts and shares are approximate.", "A shell's centre is the mean energy of the middle 80% of its filled states, over all its element's atoms, and its marks are the means around their 10% and 90% points. Its count includes its share of the bonds, so a formally empty shell has one too.", "Energies are from the valence-band top, and states are counted down to −12 eV, or −17 for P 3p, Te 5s and Te 5p. A shell may have gaps between its marks, so its centre is a mean and needn't be a level. Weight in a distant band can pull a mark far out, and the centre too.", "The shares of the highest filled and the lowest empty state are means over any states that are degenerate with them. Those within 0.3 eV can differ, since a flatter band nearby can outweigh that state.", "The rest of the states lies in shells that aren't named, such as most elements' outer s, or in no orbital, as between the atoms. Most metals' empty p shells aren't projected on, so their neighbours' counts and shares take in part of that weight.", "These states are calculated without spin–orbit coupling, which would split Te 5p."], "caution": "The crystal's structure or ground state is in some doubt; see the notes after the results.", "values": {"filled_shells": {"Co 3d": {"electrons_per_atom": 7.9, "centre_eV": -1.66, "lower_mark_eV": -3.6, "upper_mark_eV": -0.8}, "P 3p": {"electrons_per_atom": 3.5, "centre_eV": -3.47, "lower_mark_eV": -7.3, "upper_mark_eV": -1.0}, "Te 5s": {"electrons_per_atom": 1.8, "centre_eV": -11.78, "lower_mark_eV": -14.0, "upper_mark_eV": -6.4}, "Te 5p": {"electrons_per_atom": 4.0, "centre_eV": -3.85, "lower_mark_eV": -8.0, "upper_mark_eV": -0.9}}, "shares_within_0.3_eV_of_the_valence_band_top_percent": {"Te 5p": 35, "Co 3d": 33, "P 3p": 24, "Te 5s": 1, "the rest": 8}, "shares_within_0.3_eV_of_the_conduction_band_bottom_percent": {"Co 3d": 61, "Te 5p": 17, "P 3p": 10, "Te 5s": 2, "the rest": 10}, "shares_of_the_highest_filled_state_percent": {"Te 5p": 41, "P 3p": 30, "Co 3d": 22, "the rest": 8}, "shares_of_the_lowest_empty_state_percent": {"Co 3d": 65, "Te 5p": 20, "P 3p": 3, "Te 5s": 2, "the rest": 10}}, "structure": {"cell": {"a": 5.842, "b": 5.865, "c": 5.846}, "sites": [["Co", "4a", -0.0196, 0.2782, 0], ["P", "4a", 0.1271, 0.6148, 0.1336], ["Te", "4a", 0.1193, 0.139, 0.3858]], "relaxed_in": "r²SCAN", "starting_structure": "a guess, made by putting other elements into a known structure and scaling its cell"}, "ground_state": {"method": "r²SCAN", "program": "our DFT code", "energy_above_hull_meV_per_atom": 113, "magnetic_order": "none"}, "notes_on_the_results": {"notes": ["The remaining notes are on the crystal's structure and ground state.", "Another structure of this formula, one built by analogy with a form of CoPSe, in space group Pbca, lies 58 meV per atom below the crystal.", "Without spin–orbit coupling, a narrow gap in r²SCAN of a compound of Sb, Te, Hg or Tl can be too wide as well as too narrow."]}, "run_times": {"this_property": ["Our DFT code, r²SCAN single point with density of states (12 atoms, 5×5×5 k-mesh, 10×10×10 k-mesh for the density of states): 50 s on 16 vCPUs (AMD EPYC)."]}}